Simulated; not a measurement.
{"formula": "YMn2Al9", "space_group": "P6/mmm", "property": "plasma frequency and Fermi velocity", "method": {"name": "r²SCAN", "program": "The DFT code and BoltzTraP2 26.3.1", "known_error": "In our tests on 28 metals, its plasma frequencies missed the measured ones by 13% in the median and were mostly too high, most of all in the magnets Fe and FeSn, at 1.7 and 2.6 times the measured."}, "notes": ["BoltzTraP2 interpolated the bands from 672 irreducible k-points. The sums over the Fermi surface are at 300 K, without spin–orbit coupling, averaged over magnetic domains. The plasma frequency is Drude's, unscreened. All electrons are taken to have one mean free path λ, which isn't calculated. Correlations that make electrons heavier are left out.", "These are the figures of the magnetic order that is given, and can change much with that order.", "The remaining notes are on the crystal's structure and ground state.", "r²SCAN can give a metal moments that are too large, or that the real one lacks, and can choose the wrong order."], "caution": "The crystal's structure or ground state is in some doubt; see the notes after the results.", "structure": {"cell": {"a": 8.657, "c": 3.021}, "sites": [["Y", "1a", 0, 0, 0], ["Mn", "2c", "1/3", "2/3", 0], ["Al", "3f", 0.5, 0, 0], ["Al", "6m", 0.1883, 0.3766, 0.5]], "relaxed_in": "r²SCAN", "starting_structure": "a guess, made by putting other elements into a structure that a learned potential had relaxed, and scaling its cell"}, "values": {"plasma_frequency_eV": 2.96, "rms_fermi_velocity_1e5_m_per_s": 4.03, "resistivity_times_mean_free_path_1e-16_ohm_m2": 26.0, "lowest_plasma_frequency_eV": 1.79, "highest_plasma_frequency_eV": 4.47, "resistivity_times_mean_free_path_along_best_axis_1e-16_ohm_m2": 13.0, "resistivity_times_mean_free_path_along_worst_axis_1e-16_ohm_m2": 51.4, "spin_polarisation_of_current_percent": -16}, "ground_state": {"method": "r²SCAN", "program": "dft", "energy_above_hull_meV_per_atom": 125, "magnetic_order": "ferrimagnetic", "kind_of_order_is_decided_in_this_method": false}, "notes_on_the_results": {"notes": ["The plasma frequency is 1.79 eV in the ab plane and 4.47 along c, with a root mean square of 2.96.", "The resistivity times λ is 51.4 × 10⁻¹⁶ Ω m² in the ab plane and 13.0 along c, with a harmonic mean of 26.0.", "The mean plasma frequency is 1.92 eV for the majority spin and 2.26 eV for the minority spin, which add in squares. In these sums the two spins have 0.15 and 0.18 states per eV and atom, with root-mean-square velocities of 3.86 and 4.17 × 10⁵ m/s. With one relaxation time, the current's spin polarisation is 16%, in favour of the minority spin.", "The remaining notes are on the crystal's structure and ground state.", "The crystal's relaxation moved far from the starting structure.", "The magnetic order is undecided, since the runs disagree on how the lowest states rank."]}, "run_times": {"this_property": ["r²SCAN single point with band energies, 8 runs (24 atoms, 288 k-points, spin-polarised): from 61 s (bands at 270 k-points) to 1.7 min (bands at 320 k-points) on 16 vCPUs, summing to 11 min.", "BoltzTraP2, band interpolation and Boltzmann transport, 4 runs (24 atoms): from 4 s (26 bands, 54 irreducible k-points) to 10 s (27 bands, 672 irreducible k-points) on 4 vCPUs (AMD EPYC), summing to 27 s.", "Together these used 2.8 vCPU-hours."]}}